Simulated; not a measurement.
{"formula": "MnAl4", "space_group": "Cm", "property": "Bader charges", "method": {"name": "r²SCAN, with Bader's analysis of the density", "program": "our DFT code", "known_error": "In our tests on over 100 crystals, our DFT code's and VASP's mean charges of an element differed by 0.01 e in the median, and by about 0.3 e at most, in perchlorates, where our DFT code's match a calculation with all the electrons."}, "notes": ["Sites are numbered by element in the order of the structure's list, and are given only where an element's atoms differ by 0.05 e or more.", "A Bader charge is not an oxidation state: in a salt it's usually smaller, and in an alloy it also counts how the atoms share the space.", "Our own script averages the atoms' charges, and gives any maximum of the density on a bond between two like atoms of a non-metal or metalloid to those atoms.", "Electrons between the atoms, as in an electride, count as an atom's unless the density has a maximum there.", "The remaining notes are on the crystal's structure and ground state.", "r²SCAN can give a metal moments that are too large, or that the real one lacks, and can choose the wrong order."], "caution": "The crystal's structure or ground state is in some doubt; see the notes after the results.", "values": {"mean_charges_e": {"Mn": -2.21, "Al": 0.55}, "charges_of_unlike_sites_e": {"Mn1": -3.01, "Mn2": -1.81, "Al1": 0.73, "Al2": 0.69, "Al3": 0.64, "Al4": 0.25, "Al5": 0.72, "Al6": 0.89, "Al7": 0.11}, "mean_basin_volumes_Å3": {"Mn": 22.3, "Al": 12.8}}, "structure": {"cell": {"a": 5.106, "b": 17.383, "c": 5.033, "beta": 99.64}, "sites": [["Mn", "2a", 0, 0, 0], ["Mn", "4b", 0.1422, 0.3621, 0.6545], ["Al", "2a", 0.4908, 0, 0.8433], ["Al", "2a", 0.8354, 0, 0.4806], ["Al", "4b", 0.1512, 0.118, 0.7731], ["Al", "4b", 0.2689, 0.2295, 0.3972], ["Al", "4b", 0.3063, 0.3743, 0.1727], ["Al", "4b", 0.3267, 0.0754, 0.3053], ["Al", "4b", 0.4525, 0.2466, 0.9119]], "relaxed_in": "r²SCAN", "starting_structure": "a guess, made by putting other elements into another crystal's structure, and relaxing or resizing it with learned potentials"}, "ground_state": {"method": "r²SCAN", "program": "our DFT code", "energy_above_hull_meV_per_atom": 28, "magnetic_order": "antiferromagnetic"}, "notes_on_the_results": {"notes": ["The remaining notes are on the crystal's structure and ground state.", "In its magnetic order, a distortion shifts atoms by up to 0.01 Å, which is averaged out in the structure that is given."]}, "run_times": {"this_property": ["Our DFT code, r²SCAN single point with Bader charges (30 atoms, 240 k-points, spin-polarised): 3.5 min on 16 vCPUs (AMD EPYC)."]}}